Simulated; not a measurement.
{"material": "F-43m NbRuSb(110) on P2₁/m HfSe₃(001)", "family": "junctions of semiconductors and insulators", "design": {"substrate": "HfSe3", "film": "NbRuSb", "fit": 1}, "method": "One abrupt interface between two stoichiometric slabs in vacuum, at 0 K, with the film strained to the substrate. Indices are on the axes of each space group's standard setting. Each crystal was relaxed beforehand in r²SCAN+rVV10 in VASP. The learned potential PET-MAD ranked its faces and endings, and with D3 chose the arrangement, and but for magnetic metals and some other magnets set the film's thinning and inner displacements and each slab's far face, which DFT holds as they are. r²SCAN+rVV10 in our DFT code (PAW, 480 eV, dipole correction) relaxed up to 6 Å on each side of the interface, and the same atoms of each slab alone, for up to three pairs of endings. The values are those of the pair with the highest work of separation less the cost of its two cuts, which is the potential's less what the bare slabs gain in DFT. Band edges are those of the unstrained bulk crystals in HSE06, plus any spin–orbit shift from r²SCAN in VASP, lined up by the atoms' potentials in each slab's middle, and followed to the interface along any field there.", "check_against_measurements": {"summary": "The valence offsets were compared with published measurements on 103 pairs, whatever face was measured, and the conduction offsets on 40, many of them derived from measured gaps. They were 0.91 and 0.93 eV off (root mean square). Half of the valence offsets were within 0.38 eV, but 19 missed by over 1 eV, and the worst by 3.9 eV. Sorted afterwards, those with a face that is said to be made neutral by a partly filled plane, or with a warning of a field, did no better than predicting no change, and those with a gap of over 6 eV were about 1.2 eV off. The work and the dipole are unchecked. About a fifth of the library was added after this comparison: most of its magnets, ordered alloys and semimetals, every crystal of over 24 atoms, and those with Pr, Nd or a noble gas.", "properties": {"valence offset": {"bar": "missed, with a mean error in a change of 0.92 eV, against a bar of 0.35 and 1.76 for predicting no change", "least_change_taken_as_resolved": "0.95 eV"}, "conduction offset": {"bar": "missed, with a mean error in a change of 0.70 eV, against a bar of 0.35 and 1.42 for predicting no change", "least_change_taken_as_resolved": "0.95 eV"}}}, "known_limit": "Our DFT code often warns that a k-mesh, which is shifted off Γ, lacks the crystal's symmetry. For 107 bulk crystals with that warning, the HSE06 gaps were within 0.1 eV of VASP's. Its effect on the slabs is untested.", "warnings": ["Nothing tests how far the two crystals would react in time, or whether this interface could be grown. Other faces, endings or oxygen contents can give very different values."], "caution": "Some of these results are doubtful; see the notes after them.", "substrate": {"formula": "HfSe3", "space_group": "P2_1/m", "lattice_lengths_A": [5.377, 3.723, 9.495], "face": "(001)", "cells_in_the_ending": 1, "outer_planes_before_relaxing": "Se₂, Hf at 1.6 Å, Se at 2.6 Å", "on_the_relaxed_bare_face": "each element's outermost atom lies at a depth of 0.0 Å for Se and 1.6 Å for Hf", "hse06_gap_eV": 0.83, "r2scan_rvv10_gap_without_spin_orbit_coupling_eV": 0.45, "spin_orbit_coupling_included": true, "bare_ionisation_energy_eV": 5.65, "bare_electron_affinity_eV": 4.82}, "film": {"formula": "NbRuSb", "space_group": "F-43m", "lattice_lengths_A": [6.15, 6.15, 6.15], "face": "(110)", "cells_in_the_ending": 1, "outer_planes_before_relaxing": "NbRuSb, NbRuSb at 2.2 Å", "on_the_relaxed_bare_face": "each element's outermost atom lies at a depth of 0.0 Å for Sb, 0.4 Å for Nb and 0.4 Å for Ru", "note": "The lattice lengths are the unstrained crystal's, and the bare levels the strained film's.", "hse06_gap_eV": 0.99, "r2scan_rvv10_gap_without_spin_orbit_coupling_eV": 0.56, "spin_orbit_coupling_included": true, "bare_ionisation_energy_eV": 4.69, "bare_electron_affinity_eV": 3.69}, "fit": "3 cells of NbRuSb(110) on 4 of HfSe₃(001), with [1-1-2] along [010], in 80.1 Å² and 195 atoms; the film is strained by +0.9% and −1.1% in the plane and +0.2% along its normal", "values": {"valence_offset_eV": 0.49, "conduction_offset_eV": 0.66, "work_of_separation_J_per_m2": 1.23, "shortest_distance_across_A": 2.56, "interface_dipole_eV": -0.47, "alignment": "staggered (type II), with the lower conduction edge in HfSe₃ and the higher valence edge in NbRuSb"}, "standard_errors": {"valence_offset_eV": 0.2, "conduction_offset_eV": 0.2, "interface_dipole_eV": 0.2}, "definitions": {"valence_offset_eV": "The film's valence edge less the substrate's.", "conduction_offset_eV": "The film's conduction edge less the substrate's.", "work_of_separation_J_per_m2": "The energy to part the interface into two relaxed slabs, with the film still strained.", "shortest_distance_across_A": "The shortest distance between an atom of the substrate and one of the film.", "interface_dipole_eV": "How far joining raises the film's levels against the substrate's, from where a common vacuum level puts them.", "standard_errors": "Rough allowances for tied endings, a field in a slab, charge in r²SCAN's bands or a semimetal's gap on the k-mesh. They aren't statistical, and leave out the method's own error."}, "search": ["the learned potential PET-MAD, with D3's dispersion, relaxed 32 placings, and has a work of separation of 1.44 J/m² for this one", "HfSe₃ ends, before relaxing and in one cell of its face, in Se₂, Hf at 1.6 Å, Se at 2.6 Å", "NbRuSb ends, before relaxing and in one cell of its face, in NbRuSb, NbRuSb at 2.2 Å"], "other_endings": [], "bonding": "shortest distance across 2.56 Å (Ru–Se, the film's atom first); contacts within 1.17 times their covalent radii and 0.7 Å of both atoms' shortest: Ru–Se 3.7 per nm² at 2.56–2.59 Å, Nb–Se 7.5 per nm² at 2.56–2.90 Å", "structure": {"cell_A": [[7.446, 0.0, 0.0], [0.0, 10.753, 0.0], [0.0, 0.0, 64.0]], "symbols": "Se Se Hf Se Se Hf Se Se Se Se Hf Se Se Hf Se Se Se Se Hf Se Se Hf Se Se Se Se Hf Se Se Hf Se Se Se Se Hf Se Se Hf Se Se Se Se Hf Se Se Hf Se Se Se Se Hf Se Se Hf Se Se Se Se Hf Se Se Hf Se Se Se Se Hf Se Se Hf Se Se Se Se Hf Se Se Hf Se Se Se Se Hf Se Se Hf Se Se Se Se Hf Se Se Hf Se Se Nb Ru Sb Nb Ru Sb Nb Ru Sb Nb Ru Sb Nb Ru Sb Nb Ru Sb Nb Ru Sb Nb Ru Sb Nb Ru Sb Nb Ru Sb Nb Ru Sb Nb Ru Sb Nb Ru Sb Nb Ru Sb Nb Ru Sb Nb Ru Sb Nb Ru Sb Nb Ru Sb Nb Ru Sb Nb Ru Sb Nb Ru Sb Nb Ru Sb Nb Ru Sb Nb Ru Sb Nb Ru Sb Nb Ru Sb Nb Ru Sb Nb Ru Sb Nb Ru Sb Nb Ru Sb Nb Ru Sb Nb Ru Sb Nb Ru Sb", "substrate_atoms": 96, "positions_from_the_learned_potential_A": [[0.93, 5.16, 7.18], [0.92, 2.14, 7.2], [2.79, 0.96, 8.81], [2.79, 3.65, 9.79], [0.93, 0.96, 10.78], [0.93, 3.65, 11.76], [2.79, 2.45, 13.36], [2.79, 4.82, 13.39], [0.93, 1.01, 16.6], [0.93, 3.38, 16.63], [2.79, 2.18, 18.23], [2.79, 4.88, 19.21], [0.93, 2.18, 20.2], [0.93, 4.88, 21.18], [2.79, 3.68, 22.78], [2.79, 0.67, 22.81], [0.93, 2.24, 26.02], [0.93, 4.61, 26.05], [2.79, 3.42, 27.65], [2.67, 0.7, 28.59], [0.93, 3.43, 29.71], [0.9, 0.74, 30.75], [2.03, 4.92, 33.29], [3.02, 1.96, 31.93], [0.93, 10.54, 7.18], [0.92, 7.52, 7.2], [2.79, 6.34, 8.81], [2.79, 9.03, 9.79], [0.93, 6.33, 10.78], [0.93, 9.02, 11.76], [2.79, 7.83, 13.36], [2.79, 10.19, 13.39], [0.93, 6.39, 16.6], [0.93, 8.75, 16.63], [2.79, 7.56, 18.23], [2.79, 10.25, 19.21], [0.93, 7.56, 20.2], [0.93, 10.25, 21.18], [2.79, 9.06, 22.78], [2.79, 6.05, 22.81], [0.93, 7.62, 26.02], [0.93, 9.99, 26.05], [2.79, 8.79, 27.65], [2.74, 6.08, 28.71], [0.92, 8.8, 29.67], [0.98, 6.14, 30.79], [2.8, 10.31, 32.16], [3.01, 7.47, 32.13], [4.66, 5.16, 7.18], [4.65, 2.14, 7.2], [6.51, 0.96, 8.81], [6.52, 3.65, 9.79], [4.65, 0.96, 10.78], [4.65, 3.65, 11.76], [6.52, 2.45, 13.36], [6.52, 4.82, 13.39], [4.65, 1.01, 16.6], [4.65, 3.38, 16.63], [6.52, 2.18, 18.23], [6.52, 4.88, 19.21], [4.65, 2.18, 20.2], [4.65, 4.88, 21.18], [6.52, 3.68, 22.78], [6.52, 0.67, 22.81], [4.65, 2.24, 26.02], [4.65, 4.61, 26.05], [6.52, 3.42, 27.65], [6.58, 0.75, 28.65], [4.66, 3.42, 29.62], [4.57, 0.63, 30.38], [6.37, 4.87, 31.97], [7.36, 1.87, 33.27], [4.66, 10.54, 7.18], [4.65, 7.52, 7.2], [6.51, 6.34, 8.81], [6.52, 9.03, 9.79], [4.65, 6.33, 10.78], [4.65, 9.02, 11.76], [6.52, 7.83, 13.36], [6.52, 10.19, 13.39], [4.65, 6.39, 16.6], [4.65, 8.75, 16.63], [6.52, 7.56, 18.23], [6.52, 10.25, 19.21], [4.65, 7.56, 20.2], [4.65, 10.25, 21.18], [6.52, 9.06, 22.78], [6.52, 6.05, 22.81], [4.65, 7.62, 26.02], [4.65, 9.99, 26.05], [6.52, 8.79, 27.65], [6.63, 6.16, 28.66], [4.65, 8.78, 29.54], [4.73, 6.21, 30.47], [6.28, 10.16, 32.08], [6.44, 7.39, 32.33], [1.25, 3.21, 56.52], [1.19, 0.54, 56.5], [1.3, 8.56, 56.82], [2.43, 10.41, 54.55], [4.96, 0.51, 54.49], [7.41, 1.47, 54.43], [6.18, 10.4, 52.29], [1.2, 0.54, 52.29], [3.7, 1.45, 52.33], [2.44, 10.4, 50.14], [2.44, 7.71, 50.14], [7.42, 1.46, 50.14], [6.17, 10.4, 47.96], [1.2, 0.54, 47.96], [1.21, 8.63, 47.96], [2.44, 10.4, 45.78], [2.44, 7.71, 45.78], [7.42, 1.46, 45.79], [6.17, 10.4, 43.6], [1.2, 0.54, 43.61], [1.21, 8.63, 43.61], [2.44, 10.4, 41.42], [2.44, 7.71, 41.43], [7.42, 1.46, 41.43], [6.16, 10.38, 39.25], [1.21, 0.53, 39.29], [1.21, 8.61, 39.24], [2.46, 10.39, 37.08], [2.44, 7.69, 37.06], [7.41, 1.43, 37.15], [6.23, 10.47, 34.77], [1.2, 0.54, 35.06], [1.19, 8.61, 34.93], [3.73, 6.79, 56.52], [3.68, 4.13, 56.5], [3.78, 1.39, 56.82], [4.91, 3.24, 54.55], [7.44, 4.1, 54.49], [2.44, 5.05, 54.43], [1.21, 3.23, 52.29], [3.69, 4.12, 52.29], [6.18, 5.03, 52.33], [4.92, 3.24, 50.14], [4.92, 0.54, 50.14], [2.45, 5.04, 50.14], [1.2, 3.24, 47.96], [3.68, 4.13, 47.96], [3.7, 1.46, 47.96], [4.92, 3.24, 45.78], [4.92, 0.54, 45.78], [2.45, 5.04, 45.79], [1.2, 3.24, 43.6], [3.68, 4.13, 43.61], [3.7, 1.46, 43.61], [4.92, 3.24, 41.42], [4.92, 0.54, 41.43], [2.45, 5.04, 41.43], [1.21, 3.23, 39.28], [3.69, 4.12, 39.29], [3.7, 1.45, 39.25], [4.93, 3.23, 37.1], [4.97, 0.51, 37.11], [2.46, 5.08, 37.15], [1.24, 3.21, 35.05], [3.67, 4.15, 35.08], [3.78, 1.45, 34.96], [6.21, 10.38, 56.52], [6.16, 7.71, 56.5], [6.26, 4.98, 56.82], [7.39, 6.83, 54.55], [2.48, 7.68, 54.49], [4.92, 8.63, 54.43], [3.69, 6.81, 52.29], [6.17, 7.7, 52.29], [1.22, 8.62, 52.33], [7.41, 6.82, 50.14], [7.41, 4.13, 50.14], [4.94, 8.63, 50.14], [3.68, 6.82, 47.96], [6.16, 7.71, 47.96], [6.18, 5.04, 47.96], [7.41, 6.82, 45.78], [7.41, 4.13, 45.78], [4.94, 8.63, 45.79], [3.68, 6.82, 43.6], [6.16, 7.71, 43.61], [6.18, 5.04, 43.61], [7.41, 6.82, 41.42], [7.41, 4.13, 41.43], [4.94, 8.63, 41.43], [3.69, 6.84, 39.25], [6.16, 7.71, 39.23], [6.17, 5.05, 39.26], [7.38, 6.84, 37.05], [7.44, 4.12, 37.12], [4.94, 8.6, 36.97], [3.59, 6.79, 34.74], [6.09, 7.7, 34.81], [6.14, 5.04, 35.01]], "relaxed_positions_A": [[0.93, 5.16, 7.18], [0.92, 2.14, 7.2], [2.79, 0.96, 8.81], [2.79, 3.65, 9.79], [0.93, 0.96, 10.78], [0.93, 3.65, 11.76], [2.79, 2.45, 13.36], [2.79, 4.82, 13.39], [0.93, 1.01, 16.6], [0.93, 3.38, 16.63], [2.79, 2.18, 18.23], [2.79, 4.88, 19.21], [0.93, 2.18, 20.2], [0.93, 4.88, 21.18], [2.79, 3.68, 22.78], [2.79, 0.67, 22.81], [0.93, 2.24, 26.02], [0.93, 4.61, 26.05], [2.79, 3.42, 27.65], [2.66, 0.7, 28.59], [0.93, 3.43, 29.7], [0.89, 0.75, 30.77], [1.96, 4.99, 33.39], [3.01, 2.0, 31.93], [0.93, 10.54, 7.18], [0.92, 7.52, 7.2], [2.79, 6.34, 8.81], [2.79, 9.03, 9.79], [0.93, 6.33, 10.78], [0.93, 9.02, 11.76], [2.79, 7.83, 13.36], [2.79, 10.19, 13.39], [0.93, 6.39, 16.6], [0.93, 8.75, 16.63], [2.79, 7.56, 18.23], [2.79, 10.25, 19.21], [0.93, 7.56, 20.2], [0.93, 10.25, 21.18], [2.79, 9.06, 22.78], [2.79, 6.05, 22.81], [0.93, 7.62, 26.02], [0.93, 9.99, 26.05], [2.79, 8.79, 27.65], [2.74, 6.07, 28.69], [0.92, 8.8, 29.65], [0.95, 6.13, 30.8], [2.77, 10.32, 32.22], [3.02, 7.44, 32.08], [4.66, 5.16, 7.18], [4.65, 2.14, 7.2], [6.51, 0.96, 8.81], [6.52, 3.65, 9.79], [4.65, 0.96, 10.78], [4.65, 3.65, 11.76], [6.52, 2.45, 13.36], [6.52, 4.82, 13.39], [4.65, 1.01, 16.6], [4.65, 3.38, 16.63], [6.52, 2.18, 18.23], [6.52, 4.88, 19.21], [4.65, 2.18, 20.2], [4.65, 4.88, 21.18], [6.52, 3.68, 22.78], [6.52, 0.67, 22.81], [4.65, 2.24, 26.02], [4.65, 4.61, 26.05], [6.52, 3.42, 27.65], [6.56, 0.76, 28.65], [4.66, 3.42, 29.61], [4.55, 0.64, 30.38], [6.34, 4.85, 31.99], [7.35, 1.88, 33.35], [4.66, 10.54, 7.18], [4.65, 7.52, 7.2], [6.51, 6.34, 8.81], [6.52, 9.03, 9.79], [4.65, 6.33, 10.78], [4.65, 9.02, 11.76], [6.52, 7.83, 13.36], [6.52, 10.19, 13.39], [4.65, 6.39, 16.6], [4.65, 8.75, 16.63], [6.52, 7.56, 18.23], [6.52, 10.25, 19.21], [4.65, 7.56, 20.2], [4.65, 10.25, 21.18], [6.52, 9.06, 22.78], [6.52, 6.05, 22.81], [4.65, 7.62, 26.02], [4.65, 9.99, 26.05], [6.52, 8.79, 27.65], [6.63, 6.15, 28.63], [4.65, 8.79, 29.54], [4.74, 6.2, 30.45], [6.28, 10.18, 32.04], [6.44, 7.41, 32.28], [1.34, 3.14, 56.53], [1.29, 0.47, 56.51], [1.4, 8.49, 56.82], [2.52, 10.34, 54.56], [5.06, 0.44, 54.5], [7.5, 1.4, 54.44], [6.27, 10.33, 52.29], [1.3, 0.47, 52.3], [3.8, 1.38, 52.34], [2.54, 10.33, 50.14], [2.54, 7.64, 50.15], [7.51, 1.39, 50.15], [6.26, 10.33, 47.97], [1.3, 0.47, 47.97], [1.31, 8.56, 47.97], [2.54, 10.33, 45.79], [2.54, 7.64, 45.79], [7.51, 1.39, 45.79], [6.26, 10.33, 43.61], [1.3, 0.47, 43.61], [1.31, 8.56, 43.61], [2.54, 10.33, 41.43], [2.54, 7.64, 41.43], [7.51, 1.39, 41.43], [6.27, 10.32, 39.25], [1.3, 0.48, 39.26], [1.3, 8.56, 39.27], [2.56, 10.33, 37.06], [2.51, 7.65, 37.09], [7.52, 1.34, 37.09], [6.21, 10.39, 34.8], [1.37, 0.45, 34.93], [1.19, 8.54, 34.97], [3.83, 6.72, 56.53], [3.77, 4.06, 56.51], [3.88, 1.32, 56.82], [5.01, 3.17, 54.56], [7.54, 4.03, 54.5], [2.54, 4.98, 54.44], [1.31, 3.16, 52.29], [3.78, 4.05, 52.3], [6.28, 4.96, 52.34], [5.02, 3.17, 50.14], [5.02, 0.47, 50.15], [2.55, 4.97, 50.15], [1.3, 3.17, 47.97], [3.78, 4.06, 47.97], [3.79, 1.39, 47.97], [5.02, 3.17, 45.79], [5.02, 0.47, 45.79], [2.55, 4.97, 45.79], [1.3, 3.17, 43.61], [3.78, 4.06, 43.61], [3.79, 1.39, 43.61], [5.02, 3.17, 41.43], [5.02, 0.47, 41.43], [2.55, 4.97, 41.43], [1.3, 3.16, 39.26], [3.78, 4.05, 39.27], [3.8, 1.38, 39.26], [5.01, 3.16, 37.1], [5.06, 0.44, 37.1], [2.54, 5.03, 37.15], [1.39, 3.14, 35.06], [3.74, 4.1, 35.05], [3.89, 1.42, 34.95], [6.31, 10.31, 56.53], [6.25, 7.64, 56.51], [6.36, 4.91, 56.82], [7.49, 6.76, 54.56], [2.58, 7.61, 54.5], [5.02, 8.56, 54.44], [3.79, 6.74, 52.29], [6.26, 7.63, 52.3], [1.31, 8.55, 52.34], [7.5, 6.75, 50.14], [7.5, 4.06, 50.15], [5.03, 8.56, 50.15], [3.78, 6.75, 47.97], [6.26, 7.64, 47.97], [6.27, 4.97, 47.97], [7.5, 6.75, 45.79], [7.5, 4.06, 45.79], [5.03, 8.56, 45.79], [3.78, 6.75, 43.61], [6.26, 7.64, 43.61], [6.27, 4.97, 43.61], [7.5, 6.75, 41.43], [7.5, 4.06, 41.43], [5.03, 8.56, 41.43], [3.78, 6.76, 39.25], [6.25, 7.64, 39.24], [6.27, 4.97, 39.26], [7.45, 6.8, 37.05], [7.51, 4.04, 37.07], [5.0, 8.55, 37.04], [3.56, 6.86, 34.74], [6.05, 7.76, 34.79], [6.13, 5.11, 35.08]], "largest_force_eV_per_A": 0.023}, "notes_on_the_results": {"warnings": ["Alone, the slab of NbRuSb has states deep in its gap, as a face that isn't fully reconstructed does. Its bare levels, the dipole and the work may therefore be far from a real surface's, and so may the line-up where the crystals hardly bond.", "In r²SCAN's narrower gaps the two crystals' bands overlap, so charge that passes between them may make the offsets too small.", "The joined cell has rearranged, moving an atom of Se in HfSe₃ by 1.5 Å, and another search could end elsewhere."]}, "run_times": ["structure search with the learned potential PET-MAD and D3 (195 atoms): 264 s on 16 vCPUs (AMD EPYC).", "r²SCAN+rVV10 potentials and edges of a bulk crystal in our DFT code, 2 runs (3 to 8 atoms): 6 to 7 s each on 16 vCPUs (AMD EPYC, Intel Xeon).", "HSE06 band edges of a bulk crystal in our DFT code, 2 runs (3 to 8 atoms): 9 to 15 s each on 16 vCPUs (AMD EPYC).", "r²SCAN+rVV10 relaxation of a slab in our DFT code, 3 runs (96 to 195 atoms): 257 to 1,826 s each on 16 vCPUs (Intel Xeon).", "r²SCAN+rVV10 single point of a slab in our DFT code, 3 runs (96 to 195 atoms): 62 to 534 s each on 16 vCPUs (AMD EPYC)."]}